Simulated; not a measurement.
{"formula": "MnTa4Se8", "space_group": "P6_3/mmc", "property": "Bader charges", "method": {"name": "r²SCAN, with Bader's analysis of the density", "program": "our DFT code", "known_error": "In our tests on over 100 crystals, our DFT code's and VASP's mean charges of an element differed by 0.01 e in the median, and by about 0.3 e at most, in perchlorates, where our DFT code's match a calculation with all the electrons."}, "notes": ["Sites are numbered by element in the order of the structure's list, and are given only where an element's atoms differ by 0.05 e or more.", "A Bader charge is not an oxidation state: in a salt it's usually smaller, and in an alloy it also counts how the atoms share the space.", "Our own script averages the atoms' charges, and gives any maximum of the density on a bond between two like atoms of a non-metal or metalloid to those atoms.", "Electrons between the atoms, as in an electride, count as an atom's unless the density has a maximum there.", "The values leave out spin–orbit coupling.", "The remaining notes are on the crystal's structure and ground state.", "Without a U, r²SCAN can turn an insulating sulfide or selenide with moments into a metal, as r²SCAN did GaV₄S₈ in our tests, though most such metals had no gap in HSE06 either.", "r²SCAN can give a metal moments that are too large, or that the real one lacks, and can choose the wrong order."], "caution": "The crystal's structure or ground state is in some doubt; see the notes after the results.", "values": {"mean_charges_e": {"Mn": 1.17, "Ta": 1.53, "Se": -0.91}, "charges_of_unlike_sites_e": {"Se1": -0.82, "Se2": -0.94}, "mean_basin_volumes_Å3": {"Mn": 12.0, "Ta": 14.4, "Se": 25.9}}, "structure": {"cell": {"a": 6.962, "c": 13.177}, "sites": [["Mn", "2a", 0, 0, 0], ["Ta", "2b", 0, 0, 0.25], ["Ta", "6h", 0.4882, 0.9764, 0.25], ["Se", "4f", "1/3", "2/3", 0.117], ["Se", "12k", 0.1698, 0.3396, 0.6266]], "relaxed_in": "r²SCAN", "starting_structure": "a guess, made by putting other elements into another crystal's structure, and relaxing or resizing it with learned potentials"}, "ground_state": {"method": "r²SCAN", "program": "our DFT code", "energy_above_hull_meV_per_atom": 0, "magnetic_order": "antiferromagnetic", "kind_of_order_is_decided_in_this_method": false}, "notes_on_the_results": {"notes": ["The remaining notes are on the crystal's structure and ground state.", "The magnetic order is undecided, since the lowest states are too close to rank with confidence."]}, "run_times": {"this_property": ["Our DFT code, r²SCAN single point with Bader charges (52 atoms, 96 k-points, spin-polarised): 8.5 min on 16 vCPUs (Intel Xeon)."]}}